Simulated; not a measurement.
{"formula": "Ba11Ir4O24", "space_group": "I4_1/a", "property": "Bader charges", "method": {"name": "r²SCAN, with Bader's analysis of the density", "program": "our DFT code", "known_error": "In our tests on over 100 crystals, our DFT code's and VASP's mean charges of an element differed by 0.01 e in the median, and by about 0.3 e at most, in perchlorates, where our DFT code's match a calculation with all the electrons."}, "notes": ["Sites are numbered by element in the order of the structure's list, and are given only where an element's atoms differ by 0.05 e or more.", "A Bader charge is not an oxidation state: in a salt it's usually smaller, and in an alloy it also counts how the atoms share the space.", "Our own script averages the atoms' charges, and gives any maximum of the density on a bond between two like atoms of a non-metal or metalloid to those atoms.", "The values leave out spin–orbit coupling.", "The remaining notes are on the crystal's structure and ground state.", "The magnetic orders were compared without spin–orbit coupling, which is strong on Ir, and can change which is lowest.", "r²SCAN can choose the wrong magnetic order, or give one to a crystal that really has none."], "caution": "The crystal's structure or ground state is in some doubt; see the notes after the results.", "values": {"mean_charges_e": {"Ba": 1.6, "Ir": 2.32, "O": -1.12}, "charges_of_unlike_sites_e": {"Ir1": 2.22, "Ir2": 2.43, "O1": -1.13, "O2": -1.07, "O3": -1.08, "O4": -1.12, "O5": -1.17, "O6": -1.15}, "mean_basin_volumes_Å3": {"Ba": 22.9, "Ir": 10.3, "O": 14.0}}, "structure": {"origin_choice": 2, "cell": {"a": 12.267, "c": 16.74}, "sites": [["Ba", "4a", 0, 0.25, 0.125], ["Ba", "8e", 0, 0.25, 0.3606], ["Ba", "16f", 0.028, 0.0408, 0.7199], ["Ba", "16f", 0.2085, 0.014, 0.1353], ["Ir", "8c", 0, 0, 0], ["Ir", "8d", 0, 0, 0.5], ["O", "16f", 0.0112, 0.4875, 0.1148], ["O", "16f", 0.0732, 0.4261, 0.5835], ["O", "16f", 0.0957, 0.1183, 0.4819], ["O", "16f", 0.0988, 0.4347, 0.4243], ["O", "16f", 0.1127, 0.3872, 0.9881], ["O", "16f", 0.1112, 0.1113, 0.0025]], "relaxed_in": "r²SCAN", "starting_structure": "a guess, made by putting other elements into another crystal's structure, and relaxing or resizing it with learned potentials"}, "ground_state": {"method": "r²SCAN", "program": "our DFT code", "energy_above_hull_meV_per_atom": 0, "magnetic_order": "antiferromagnetic", "kind_of_order_is_decided_in_this_method": false}, "notes_on_the_results": {"notes": ["The remaining notes are on the crystal's structure and ground state.", "The magnetic order is undecided, since the lowest states are too close to rank with confidence.", "Without a U, the gap in r²SCAN of a compound with moments on an open d shell can be several times too narrow."]}, "run_times": {"this_property": ["Our DFT code, r²SCAN single point with Bader charges (78 atoms, 4×4×4 k-mesh, spin-polarised): 12 min on 16 vCPUs (AMD EPYC)."]}}